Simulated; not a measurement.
{"formula": "TiIr2", "space_group": "Cmmm", "property": "plasma frequency and Fermi velocity", "method": {"name": "r²SCAN", "program": "The DFT code and BoltzTraP2 26.3.1", "known_error": "In our tests on 28 metals, its plasma frequencies missed the measured ones by 13% in the median and were mostly too high, most of all in the magnets Fe and FeSn, at 1.7 and 2.6 times the measured."}, "notes": ["BoltzTraP2 interpolated the bands from 969 irreducible k-points. The sums over the Fermi surface are at 300 K, without spin–orbit coupling. The plasma frequency is Drude's, unscreened. All electrons are taken to have one mean free path λ, which isn't calculated. Correlations that make electrons heavier are left out."], "values": {"plasma_frequency_eV": 5.13, "rms_fermi_velocity_1e5_m_per_s": 5.14, "resistivity_times_mean_free_path_1e-16_ohm_m2": 10.2, "lowest_plasma_frequency_eV": 3.86, "highest_plasma_frequency_eV": 5.71, "resistivity_times_mean_free_path_along_best_axis_1e-16_ohm_m2": 8.35, "resistivity_times_mean_free_path_along_worst_axis_1e-16_ohm_m2": 17.2}, "structure": {"cell": {"a": 3.867, "b": 11.888, "c": 3.788}, "sites": [["Ti", "4i", 0, 0.3441, 0], ["Ir", "2a", 0, 0, 0], ["Ir", "2c", 0.5, 0, 0.5], ["Ir", "4j", 0, 0.1658, 0.5]], "relaxed_in": "r²SCAN", "starting_structure": "a guess, made by putting other elements into another crystal's structure, and relaxing or resizing it with learned potentials"}, "ground_state": {"method": "r²SCAN", "program": "dft", "energy_above_hull_meV_per_atom": 1, "magnetic_order": "none"}, "notes_on_the_results": {"notes": ["The plasma frequency is 5.71 eV along a, 5.61 along c and 3.86 along b, with a root mean square of 5.13. On their own k-mesh, these sums have 0.55 states per eV and atom at the Fermi level.", "The resistivity times λ is 8.35 × 10⁻¹⁶ Ω m² along a, 8.53 along c and 17.2 along b, with a harmonic mean of 10.2."]}, "run_times": {"this_property": ["r²SCAN single point with band energies, 3 runs (6 atoms, 480 k-points): from 17 s (bands at 151 k-points) to 48 s (bands at 320 k-points) on 4 vCPUs, summing to 1.9 min.", "r²SCAN single point with band energies, 2 runs (6 atoms, 480 k-points): 8 s (bands at 375 k-points) and 11 s (bands at 969 k-points) on 16 vCPUs (AMD EPYC).", "BoltzTraP2, band interpolation and Boltzmann transport, 3 runs (6 atoms, 7 bands): from 10 s (151 irreducible k-points) to 15 s (969 irreducible k-points) on 4 vCPUs (AMD EPYC), summing to 35 s.", "Together these used 15 vCPU-minutes."]}}